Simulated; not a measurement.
{"series": "Thermal ALD from NiCp(NO) and SiH4 and then H2", "what_changes": "the film or its face", "about": "These values are gathered from the members' own records, and the series may have further members that aren't given here. A pair of members is compared in the methods that have both. The methods disagree on it if two put it in opposite orders, each by more than any stated margin, and it's otherwise too close to tell if one is within that margin. Signs are counted likewise. A percentage is null where the mean size is within the margin. Agreement between methods doesn't show that they're right.", "quantities": [{"quantity": "the lowest temperature at which the precursor by itself goes on depositing its metal, or a carbide, nitride, oxide or phosphide of it, in K", "methods_and_checks": ["Our own mean-field simulations of thermal ALD on one face of the film, every 25 °C from 50 to 650 °C, with rate constants from plane-wave DFT: rev-vdW-DF2's structures and vibrations, and each functional's single points. Doses are 10 Pa of the precursor for 2 s and 100 Pa of each co-reactant for 10 s. optB88-vdW is close kin to rev-vdW-DF2, and RPBE has no dispersion, which can give a molecule a false barrier to landing. The model has only the film's own surface and buries free carbon only where a quantity says so, so it can miss the decomposition that ends a real window. It assumes that by-products never return, so that an uphill cycle can run, that a dose of Si or B limits itself, and that just one layer of a compound film can react in a cycle, and mixes freely. It also assumes that H and a co-reactant's own species don't crowd the precursor's, though in DFT's layers they do. Many windows rest on that, so a note gives rev-vdW-DF2's value with shared crowding where it differs. Each cycle has its own list of steps, whose choice can change a carbon-bearing precursor's growth hundreds of times, and decide whether there is any. A full layer can jam, since a step's products need their whole size in it, which can give a false lack of growth. Growth can be very sensitive to those sizes: making one residue 7% smaller cut one cycle's a hundredfold, and giving fragments that differ only in H their own sizes, in place of one, moved some onsets by over 200 K, in several functionals alike. Growth counts as the film's where it's near its composition, the precursor doesn't go on depositing with its residues, and no one foreign solid stays favoured, with over one atom a nm² of its foreign elements on the face, through all the doses (in unlimited growth, the precursor's) of the last cycle, or of most of the last ones where they swing. One usually is after some dose, so a real film may be impure. Growth doesn't count as self-limited where a longer dose of the precursor, or of a co-reactant with Al or Zn, was found to raise the deposit steeply, to several layers. All four functionals put every checked deposition from a halide, a carbonyl or RuO4 too far uphill, by about half of its enthalpy's mean size, so a lack of growth, or etching, may be false even where they agree. This model missed our pass mark against published processes (70% of each outcome right, and temperatures within 50 K, better than guessing their median and 75% in order). So did an earlier version, whose cases guided its changes. It ran at its own doses, on flat faces, and is fitted to no case, but wasn't built blind to any. Growth counted, self-limited or not, at any temperature that the paper tried, unless one foreign solid stayed favoured. The figures are rev-vdW-DF2's. Its new cases are too few for a pass. Of 6 processes that grew the metal, it grew it in 3, but all of those are just old cases with one more dose. In 6 that grew an oxide or a nitride, it grew no metal, but nothing else either. For 7 precursors, its temperatures of decomposition were a mean 219 K from the published ones (42% of the absolute temperature; +162 K with its sign), or 120 K (23%; +40 K) if their carbon can become graphite, against 85 K for guessing their median. Many of the published ones are only upper bounds, and one is disputed. On the old cases, which are no test of the changes, it grew the metal in 19 of the 24 that did (RPBE in 4, and rev-vdW-DF2 in 2 if every adsorbate crowds every other), and wrongly in 3 of the 11 that didn't. It was off by 78 K (16%; +58 K) in 18 lowest reported temperatures of growth, against 47 K for guessing, and by 267 K (50%; +255 K) in 8 of decomposition, or 126 K (24%; +37 K) with graphite, against 86 K. Temperatures outside 50 to 650 °C count as those ends, and without graphite 9 of the 15 precursors didn't decompose below 650 °C. Most of the processes that grew the metal burn the ligands of Ru, Rh or Ir, and none confirms the model's growth from a chloride, or of a silicide or an aluminide. The model also missed our pass mark on published processes for Co, Cu, Ni, Pt, W and four nitrides, with no silicide or aluminide among them. They were listed beforehand, but the model was then changed after runs on closely related cycles, and a few weren't calculated. In rev-vdW-DF2 it grew the metal in 13 of 15 that did (7 if every adsorbate crowds every other, and 4 in RPBE), though two of those were only a Cu precursor's own decomposition. The count stayed at 13 until more of nitrogen's steps were added, which made it 14, but that came after these results had been seen, so the gain is no test. It grew the metal in just 2 of 12 more that had been set aside as poorer tests. It grew a conducting nitride in 2 of 10 that did, and only from 450 °C. Of 28 that gave an oxide, another nitride or nothing, it wrongly grew the conductor in 11 (4 with that crowding), and nothing in 14. With O₂ or O₃ as the only co-reactant, all 12 processes of Co, Cu, Ni and W really gave oxides, but it gave the metal in 7. It was off by a mean 122 K (23% of the absolute temperature; +89 K with its sign) in 11 lowest reported temperatures of growth, most of all on the nitrides, against 79 K for guessing their median. In 11 temperatures of decomposition, many only bounds and none on Cu or Ni, it was off by 264 K (51%; +264 K), or 135 K (26%; +84 K) with graphite, against 66 K. Those figures count as 650 °C the 2 that didn't grow below that, and the 7 that didn't decompose (1 with graphite)."], "members": [{"member": "NiSi(010)", "note": "With shared crowding, 848 K. Any metal from the precursor by itself grows at this compound face's rates, though it would soon cover the face, so such growth may be false. The precursor's carbon has no sink in the model's main runs, so any that stays shuts the face, and limits the growth by assumption. A lack of deposition by the precursor alone, or a window's upper end, is therefore no sign that it's stable. In the other limit, if its carbon can also become graphite with no barrier, which may be too easy, the precursor alone still stops up to 650 °C in rev-vdW-DF2. Other residues, or fragments that don't reach bare C, can still shut the face, so that is no sign of stability either. Near or below the simulated amounts of O*, DFT's layers rebuild the face or react, so their saturation is unsure, and a real face may go on reacting.", "rev-vdW-DF2": 823.0, "r²SCAN+rVV10": 873.0, "optB88-vdW": 823.0, "RPBE": 823.0}, {"member": "NiSi(111)", "note": "No temperature can be given in rev-vdW-DF2, r²SCAN+rVV10, optB88-vdW and RPBE. With shared crowding, 823 K. The precursor's carbon has no sink in the model's main runs, so any that stays shuts the face, and limits the growth by assumption. A lack of deposition by the precursor alone, or a window's upper end, is therefore no sign that it's stable. In the other limit, if its carbon can also become graphite with no barrier, which may be too easy, the precursor alone still stops up to 650 °C in rev-vdW-DF2. Other residues, or fragments that don't reach bare C, can still shut the face, so that is no sign of stability either. Near or below the simulated amounts of N* and O*, DFT's layers rebuild the face or react, so their saturation is unsure, and a real face may go on reacting."}, {"member": "NiSi₂(111)", "note": "No temperature can be given in r²SCAN+rVV10, optB88-vdW and RPBE. Any metal from the precursor by itself grows at this compound face's rates, though it would soon cover the face, so such growth may be false. The precursor's carbon has no sink in the model's main runs, so any that stays shuts the face, and limits the growth by assumption. A lack of deposition by the precursor alone, or a window's upper end, is therefore no sign that it's stable. In the other limit, if its carbon can also become graphite with no barrier, which may be too easy, the precursor alone still stops up to 650 °C in rev-vdW-DF2. Other residues, or fragments that don't reach bare C, can still shut the face, so that is no sign of stability either. Near or below the simulated amounts of N* and O*, DFT's layers rebuild the face or react, so their saturation is unsure, and a real face may go on reacting.", "rev-vdW-DF2": 923.0}, {"member": "δ-Ni₂Si(100)", "note": "No temperature can be given in rev-vdW-DF2, r²SCAN+rVV10, optB88-vdW and RPBE. With shared crowding, 798 K. As the precursor lands, a ligand already lets go of much of its hold on the metal, so its binding includes that, and its first barriers aren't those of the whole molecule. Whether a search finds such a form is partly chance, and can make similar precursors' binding differ by over 2 eV. The precursor's carbon has no sink in the model's main runs, so any that stays shuts the face, and limits the growth by assumption. A lack of deposition by the precursor alone, or a window's upper end, is therefore no sign that it's stable. In the other limit, if its carbon can also become graphite with no barrier, which may be too easy, the precursor alone first goes on depositing at 475 °C in rev-vdW-DF2. Only bare C atoms and chains become graphite, so any other fragments can jam the face, and delay that by over 100 K."}]}, {"quantity": "the lowest temperature at which one dose of the precursor by itself leaves a C atom a nm² in broken ligands, in K", "methods_and_checks": ["Our own mean-field simulations of thermal ALD on one face of the film, every 25 °C from 50 to 650 °C, with rate constants from plane-wave DFT: rev-vdW-DF2's structures and vibrations, and each functional's single points. Doses are 10 Pa of the precursor for 2 s and 100 Pa of each co-reactant for 10 s. optB88-vdW is close kin to rev-vdW-DF2, and RPBE has no dispersion, which can give a molecule a false barrier to landing. The model has only the film's own surface and buries free carbon only where a quantity says so, so it can miss the decomposition that ends a real window. It assumes that by-products never return, so that an uphill cycle can run, that a dose of Si or B limits itself, and that just one layer of a compound film can react in a cycle, and mixes freely. It also assumes that H and a co-reactant's own species don't crowd the precursor's, though in DFT's layers they do. Many windows rest on that, so a note gives rev-vdW-DF2's value with shared crowding where it differs. Each cycle has its own list of steps, whose choice can change a carbon-bearing precursor's growth hundreds of times, and decide whether there is any. A full layer can jam, since a step's products need their whole size in it, which can give a false lack of growth. Growth can be very sensitive to those sizes: making one residue 7% smaller cut one cycle's a hundredfold, and giving fragments that differ only in H their own sizes, in place of one, moved some onsets by over 200 K, in several functionals alike. Growth counts as the film's where it's near its composition, the precursor doesn't go on depositing with its residues, and no one foreign solid stays favoured, with over one atom a nm² of its foreign elements on the face, through all the doses (in unlimited growth, the precursor's) of the last cycle, or of most of the last ones where they swing. One usually is after some dose, so a real film may be impure. Growth doesn't count as self-limited where a longer dose of the precursor, or of a co-reactant with Al or Zn, was found to raise the deposit steeply, to several layers. All four functionals put every checked deposition from a halide, a carbonyl or RuO4 too far uphill, by about half of its enthalpy's mean size, so a lack of growth, or etching, may be false even where they agree. This model missed our pass mark against published processes (70% of each outcome right, and temperatures within 50 K, better than guessing their median and 75% in order). So did an earlier version, whose cases guided its changes. It ran at its own doses, on flat faces, and is fitted to no case, but wasn't built blind to any. Growth counted, self-limited or not, at any temperature that the paper tried, unless one foreign solid stayed favoured. The figures are rev-vdW-DF2's. Its new cases are too few for a pass. Of 6 processes that grew the metal, it grew it in 3, but all of those are just old cases with one more dose. In 6 that grew an oxide or a nitride, it grew no metal, but nothing else either. For 7 precursors, its temperatures of decomposition were a mean 219 K from the published ones (42% of the absolute temperature; +162 K with its sign), or 120 K (23%; +40 K) if their carbon can become graphite, against 85 K for guessing their median. Many of the published ones are only upper bounds, and one is disputed. On the old cases, which are no test of the changes, it grew the metal in 19 of the 24 that did (RPBE in 4, and rev-vdW-DF2 in 2 if every adsorbate crowds every other), and wrongly in 3 of the 11 that didn't. It was off by 78 K (16%; +58 K) in 18 lowest reported temperatures of growth, against 47 K for guessing, and by 267 K (50%; +255 K) in 8 of decomposition, or 126 K (24%; +37 K) with graphite, against 86 K. Temperatures outside 50 to 650 °C count as those ends, and without graphite 9 of the 15 precursors didn't decompose below 650 °C. Most of the processes that grew the metal burn the ligands of Ru, Rh or Ir, and none confirms the model's growth from a chloride, or of a silicide or an aluminide. The model also missed our pass mark on published processes for Co, Cu, Ni, Pt, W and four nitrides, with no silicide or aluminide among them. They were listed beforehand, but the model was then changed after runs on closely related cycles, and a few weren't calculated. In rev-vdW-DF2 it grew the metal in 13 of 15 that did (7 if every adsorbate crowds every other, and 4 in RPBE), though two of those were only a Cu precursor's own decomposition. The count stayed at 13 until more of nitrogen's steps were added, which made it 14, but that came after these results had been seen, so the gain is no test. It grew the metal in just 2 of 12 more that had been set aside as poorer tests. It grew a conducting nitride in 2 of 10 that did, and only from 450 °C. Of 28 that gave an oxide, another nitride or nothing, it wrongly grew the conductor in 11 (4 with that crowding), and nothing in 14. With O₂ or O₃ as the only co-reactant, all 12 processes of Co, Cu, Ni and W really gave oxides, but it gave the metal in 7. It was off by a mean 122 K (23% of the absolute temperature; +89 K with its sign) in 11 lowest reported temperatures of growth, most of all on the nitrides, against 79 K for guessing their median. In 11 temperatures of decomposition, many only bounds and none on Cu or Ni, it was off by 264 K (51%; +264 K), or 135 K (26%; +84 K) with graphite, against 66 K. Those figures count as 650 °C the 2 that didn't grow below that, and the 7 that didn't decompose (1 with graphite)."], "members": [{"member": "NiSi(010)", "note": "Perhaps lower in rev-vdW-DF2, r²SCAN+rVV10, optB88-vdW and RPBE. With shared crowding, 498 K. Any metal from the precursor by itself grows at this compound face's rates, though it would soon cover the face, so such growth may be false. The precursor's carbon has no sink in the model's main runs, so any that stays shuts the face, and limits the growth by assumption. A lack of deposition by the precursor alone, or a window's upper end, is therefore no sign that it's stable. In the other limit, if its carbon can also become graphite with no barrier, which may be too easy, the precursor alone still stops up to 650 °C in rev-vdW-DF2. Other residues, or fragments that don't reach bare C, can still shut the face, so that is no sign of stability either. Near or below the simulated amounts of O*, DFT's layers rebuild the face or react, so their saturation is unsure, and a real face may go on reacting.", "rev-vdW-DF2": 323.0, "r²SCAN+rVV10": 323.0, "optB88-vdW": 323.0, "RPBE": 323.0}, {"member": "NiSi(111)", "note": "With shared crowding, 548 K. The precursor's carbon has no sink in the model's main runs, so any that stays shuts the face, and limits the growth by assumption. A lack of deposition by the precursor alone, or a window's upper end, is therefore no sign that it's stable. In the other limit, if its carbon can also become graphite with no barrier, which may be too easy, the precursor alone still stops up to 650 °C in rev-vdW-DF2. Other residues, or fragments that don't reach bare C, can still shut the face, so that is no sign of stability either. Near or below the simulated amounts of N* and O*, DFT's layers rebuild the face or react, so their saturation is unsure, and a real face may go on reacting.", "rev-vdW-DF2": 373.0, "r²SCAN+rVV10": 373.0, "optB88-vdW": 373.0, "RPBE": 448.0}, {"member": "NiSi₂(111)", "note": "Perhaps lower in rev-vdW-DF2, r²SCAN+rVV10 and optB88-vdW. With shared crowding, 498 K. Any metal from the precursor by itself grows at this compound face's rates, though it would soon cover the face, so such growth may be false. The precursor's carbon has no sink in the model's main runs, so any that stays shuts the face, and limits the growth by assumption. A lack of deposition by the precursor alone, or a window's upper end, is therefore no sign that it's stable. In the other limit, if its carbon can also become graphite with no barrier, which may be too easy, the precursor alone still stops up to 650 °C in rev-vdW-DF2. Other residues, or fragments that don't reach bare C, can still shut the face, so that is no sign of stability either. Near or below the simulated amounts of N* and O*, DFT's layers rebuild the face or react, so their saturation is unsure, and a real face may go on reacting.", "rev-vdW-DF2": 323.0, "r²SCAN+rVV10": 323.0, "optB88-vdW": 323.0, "RPBE": 548.0}, {"member": "δ-Ni₂Si(100)", "note": "With shared crowding, 473 K. As the precursor lands, a ligand already lets go of much of its hold on the metal, so its binding includes that, and its first barriers aren't those of the whole molecule. Whether a search finds such a form is partly chance, and can make similar precursors' binding differ by over 2 eV. The precursor's carbon has no sink in the model's main runs, so any that stays shuts the face, and limits the growth by assumption. A lack of deposition by the precursor alone, or a window's upper end, is therefore no sign that it's stable. In the other limit, if its carbon can also become graphite with no barrier, which may be too easy, the precursor alone first goes on depositing at 475 °C in rev-vdW-DF2. Only bare C atoms and chains become graphite, so any other fragments can jam the face, and delay that by over 100 K.", "rev-vdW-DF2": 398.0, "r²SCAN+rVV10": 423.0, "optB88-vdW": 373.0, "RPBE": 373.0}], "agreement": {"margin": 25.0, "all methods but RPBE": {"on_each_member's_sign": {"agree": 4, "disagree": 0}, "on_each_pair's_order": {"agree": 4, "disagree": 0, "too_close_to_tell": 2}}, "all methods": {"on_each_member's_sign": {"agree": 4, "disagree": 0}, "on_each_pair's_order": {"agree": 2, "disagree": 3, "too_close_to_tell": 1}}, "r²SCAN+rVV10 against rev-vdW-DF2": {"on_each_member's_sign": {"agree": 4, "disagree": 0}, "on_each_pair's_order": {"agree": 4, "disagree": 0, "too_close_to_tell": 2}, "mean_difference": 6.25, "mean_absolute_difference_as_percent_of_the_mean_size": 1.8, "mean_absolute_difference_in_changes_between_members_as_percent_of_their_mean_size": 27.3}, "optB88-vdW against rev-vdW-DF2": {"on_each_member's_sign": {"agree": 4, "disagree": 0}, "on_each_pair's_order": {"agree": 4, "disagree": 0, "too_close_to_tell": 2}, "mean_difference": -6.25, "mean_absolute_difference_as_percent_of_the_mean_size": 1.8, "mean_absolute_difference_in_changes_between_members_as_percent_of_their_mean_size": 27.3}, "RPBE against rev-vdW-DF2": {"on_each_member's_sign": {"agree": 4, "disagree": 0}, "on_each_pair's_order": {"agree": 2, "disagree": 2, "too_close_to_tell": 2}, "mean_difference": 68.8, "mean_absolute_difference_as_percent_of_the_mean_size": 22.9, "mean_absolute_difference_in_changes_between_members_as_percent_of_their_mean_size": 300.0}}}, {"quantity": "the lowest temperature at which the precursor by itself goes on depositing if its carbon can also become graphite with no barrier, in K", "methods_and_checks": ["Our own mean-field simulations of thermal ALD on one face of the film, every 25 °C from 50 to 650 °C, with rate constants from plane-wave DFT: rev-vdW-DF2's structures and vibrations, and each functional's single points. Doses are 10 Pa of the precursor for 2 s and 100 Pa of each co-reactant for 10 s. optB88-vdW is close kin to rev-vdW-DF2, and RPBE has no dispersion, which can give a molecule a false barrier to landing. The model has only the film's own surface and buries free carbon only where a quantity says so, so it can miss the decomposition that ends a real window. It assumes that by-products never return, so that an uphill cycle can run, that a dose of Si or B limits itself, and that just one layer of a compound film can react in a cycle, and mixes freely. It also assumes that H and a co-reactant's own species don't crowd the precursor's, though in DFT's layers they do. Many windows rest on that, so a note gives rev-vdW-DF2's value with shared crowding where it differs. Each cycle has its own list of steps, whose choice can change a carbon-bearing precursor's growth hundreds of times, and decide whether there is any. A full layer can jam, since a step's products need their whole size in it, which can give a false lack of growth. Growth can be very sensitive to those sizes: making one residue 7% smaller cut one cycle's a hundredfold, and giving fragments that differ only in H their own sizes, in place of one, moved some onsets by over 200 K, in several functionals alike. Growth counts as the film's where it's near its composition, the precursor doesn't go on depositing with its residues, and no one foreign solid stays favoured, with over one atom a nm² of its foreign elements on the face, through all the doses (in unlimited growth, the precursor's) of the last cycle, or of most of the last ones where they swing. One usually is after some dose, so a real film may be impure. Growth doesn't count as self-limited where a longer dose of the precursor, or of a co-reactant with Al or Zn, was found to raise the deposit steeply, to several layers. All four functionals put every checked deposition from a halide, a carbonyl or RuO4 too far uphill, by about half of its enthalpy's mean size, so a lack of growth, or etching, may be false even where they agree. This model missed our pass mark against published processes (70% of each outcome right, and temperatures within 50 K, better than guessing their median and 75% in order). So did an earlier version, whose cases guided its changes. It ran at its own doses, on flat faces, and is fitted to no case, but wasn't built blind to any. Growth counted, self-limited or not, at any temperature that the paper tried, unless one foreign solid stayed favoured. The figures are rev-vdW-DF2's. Its new cases are too few for a pass. Of 6 processes that grew the metal, it grew it in 3, but all of those are just old cases with one more dose. In 6 that grew an oxide or a nitride, it grew no metal, but nothing else either. For 7 precursors, its temperatures of decomposition were a mean 219 K from the published ones (42% of the absolute temperature; +162 K with its sign), or 120 K (23%; +40 K) if their carbon can become graphite, against 85 K for guessing their median. Many of the published ones are only upper bounds, and one is disputed. On the old cases, which are no test of the changes, it grew the metal in 19 of the 24 that did (RPBE in 4, and rev-vdW-DF2 in 2 if every adsorbate crowds every other), and wrongly in 3 of the 11 that didn't. It was off by 78 K (16%; +58 K) in 18 lowest reported temperatures of growth, against 47 K for guessing, and by 267 K (50%; +255 K) in 8 of decomposition, or 126 K (24%; +37 K) with graphite, against 86 K. Temperatures outside 50 to 650 °C count as those ends, and without graphite 9 of the 15 precursors didn't decompose below 650 °C. Most of the processes that grew the metal burn the ligands of Ru, Rh or Ir, and none confirms the model's growth from a chloride, or of a silicide or an aluminide. The model also missed our pass mark on published processes for Co, Cu, Ni, Pt, W and four nitrides, with no silicide or aluminide among them. They were listed beforehand, but the model was then changed after runs on closely related cycles, and a few weren't calculated. In rev-vdW-DF2 it grew the metal in 13 of 15 that did (7 if every adsorbate crowds every other, and 4 in RPBE), though two of those were only a Cu precursor's own decomposition. The count stayed at 13 until more of nitrogen's steps were added, which made it 14, but that came after these results had been seen, so the gain is no test. It grew the metal in just 2 of 12 more that had been set aside as poorer tests. It grew a conducting nitride in 2 of 10 that did, and only from 450 °C. Of 28 that gave an oxide, another nitride or nothing, it wrongly grew the conductor in 11 (4 with that crowding), and nothing in 14. With O₂ or O₃ as the only co-reactant, all 12 processes of Co, Cu, Ni and W really gave oxides, but it gave the metal in 7. It was off by a mean 122 K (23% of the absolute temperature; +89 K with its sign) in 11 lowest reported temperatures of growth, most of all on the nitrides, against 79 K for guessing their median. In 11 temperatures of decomposition, many only bounds and none on Cu or Ni, it was off by 264 K (51%; +264 K), or 135 K (26%; +84 K) with graphite, against 66 K. Those figures count as 650 °C the 2 that didn't grow below that, and the 7 that didn't decompose (1 with graphite)."], "members": [{"member": "NiSi(010)", "note": "No temperature can be given in rev-vdW-DF2, r²SCAN+rVV10, optB88-vdW and RPBE. Any metal from the precursor by itself grows at this compound face's rates, though it would soon cover the face, so such growth may be false. The precursor's carbon has no sink in the model's main runs, so any that stays shuts the face, and limits the growth by assumption. A lack of deposition by the precursor alone, or a window's upper end, is therefore no sign that it's stable. In the other limit, if its carbon can also become graphite with no barrier, which may be too easy, the precursor alone still stops up to 650 °C in rev-vdW-DF2. Other residues, or fragments that don't reach bare C, can still shut the face, so that is no sign of stability either. Near or below the simulated amounts of O*, DFT's layers rebuild the face or react, so their saturation is unsure, and a real face may go on reacting."}, {"member": "NiSi(111)", "note": "No temperature can be given in rev-vdW-DF2, r²SCAN+rVV10, optB88-vdW and RPBE. With shared crowding, 798 K. The precursor's carbon has no sink in the model's main runs, so any that stays shuts the face, and limits the growth by assumption. A lack of deposition by the precursor alone, or a window's upper end, is therefore no sign that it's stable. In the other limit, if its carbon can also become graphite with no barrier, which may be too easy, the precursor alone still stops up to 650 °C in rev-vdW-DF2. Other residues, or fragments that don't reach bare C, can still shut the face, so that is no sign of stability either. Near or below the simulated amounts of N* and O*, DFT's layers rebuild the face or react, so their saturation is unsure, and a real face may go on reacting."}, {"member": "NiSi₂(111)", "note": "No temperature can be given in rev-vdW-DF2, optB88-vdW and RPBE. With shared crowding, 898 K. Any metal from the precursor by itself grows at this compound face's rates, though it would soon cover the face, so such growth may be false. The precursor's carbon has no sink in the model's main runs, so any that stays shuts the face, and limits the growth by assumption. A lack of deposition by the precursor alone, or a window's upper end, is therefore no sign that it's stable. In the other limit, if its carbon can also become graphite with no barrier, which may be too easy, the precursor alone still stops up to 650 °C in rev-vdW-DF2. Other residues, or fragments that don't reach bare C, can still shut the face, so that is no sign of stability either. Near or below the simulated amounts of N* and O*, DFT's layers rebuild the face or react, so their saturation is unsure, and a real face may go on reacting.", "r²SCAN+rVV10": 923.0}, {"member": "δ-Ni₂Si(100)", "note": "With shared crowding, 723 K. As the precursor lands, a ligand already lets go of much of its hold on the metal, so its binding includes that, and its first barriers aren't those of the whole molecule. Whether a search finds such a form is partly chance, and can make similar precursors' binding differ by over 2 eV. The precursor's carbon has no sink in the model's main runs, so any that stays shuts the face, and limits the growth by assumption. A lack of deposition by the precursor alone, or a window's upper end, is therefore no sign that it's stable. In the other limit, if its carbon can also become graphite with no barrier, which may be too easy, the precursor alone first goes on depositing at 475 °C in rev-vdW-DF2. Only bare C atoms and chains become graphite, so any other fragments can jam the face, and delay that by over 100 K.", "rev-vdW-DF2": 748.0, "r²SCAN+rVV10": 748.0, "optB88-vdW": 748.0, "RPBE": 698.0}]}, {"quantity": "the width of the film's window of self-limited growth up to 400 °C, in K (25 for each temperature in it)", "methods_and_checks": ["Our own mean-field simulations of thermal ALD on one face of the film, every 25 °C from 50 to 650 °C, with rate constants from plane-wave DFT: rev-vdW-DF2's structures and vibrations, and each functional's single points. Doses are 10 Pa of the precursor for 2 s and 100 Pa of each co-reactant for 10 s. optB88-vdW is close kin to rev-vdW-DF2, and RPBE has no dispersion, which can give a molecule a false barrier to landing. The model has only the film's own surface and buries free carbon only where a quantity says so, so it can miss the decomposition that ends a real window. It assumes that by-products never return, so that an uphill cycle can run, that a dose of Si or B limits itself, and that just one layer of a compound film can react in a cycle, and mixes freely. It also assumes that H and a co-reactant's own species don't crowd the precursor's, though in DFT's layers they do. Many windows rest on that, so a note gives rev-vdW-DF2's value with shared crowding where it differs. Each cycle has its own list of steps, whose choice can change a carbon-bearing precursor's growth hundreds of times, and decide whether there is any. A full layer can jam, since a step's products need their whole size in it, which can give a false lack of growth. Growth can be very sensitive to those sizes: making one residue 7% smaller cut one cycle's a hundredfold, and giving fragments that differ only in H their own sizes, in place of one, moved some onsets by over 200 K, in several functionals alike. Growth counts as the film's where it's near its composition, the precursor doesn't go on depositing with its residues, and no one foreign solid stays favoured, with over one atom a nm² of its foreign elements on the face, through all the doses (in unlimited growth, the precursor's) of the last cycle, or of most of the last ones where they swing. One usually is after some dose, so a real film may be impure. Growth doesn't count as self-limited where a longer dose of the precursor, or of a co-reactant with Al or Zn, was found to raise the deposit steeply, to several layers. All four functionals put every checked deposition from a halide, a carbonyl or RuO4 too far uphill, by about half of its enthalpy's mean size, so a lack of growth, or etching, may be false even where they agree. This model missed our pass mark against published processes (70% of each outcome right, and temperatures within 50 K, better than guessing their median and 75% in order). So did an earlier version, whose cases guided its changes. It ran at its own doses, on flat faces, and is fitted to no case, but wasn't built blind to any. Growth counted, self-limited or not, at any temperature that the paper tried, unless one foreign solid stayed favoured. The figures are rev-vdW-DF2's. Its new cases are too few for a pass. Of 6 processes that grew the metal, it grew it in 3, but all of those are just old cases with one more dose. In 6 that grew an oxide or a nitride, it grew no metal, but nothing else either. For 7 precursors, its temperatures of decomposition were a mean 219 K from the published ones (42% of the absolute temperature; +162 K with its sign), or 120 K (23%; +40 K) if their carbon can become graphite, against 85 K for guessing their median. Many of the published ones are only upper bounds, and one is disputed. On the old cases, which are no test of the changes, it grew the metal in 19 of the 24 that did (RPBE in 4, and rev-vdW-DF2 in 2 if every adsorbate crowds every other), and wrongly in 3 of the 11 that didn't. It was off by 78 K (16%; +58 K) in 18 lowest reported temperatures of growth, against 47 K for guessing, and by 267 K (50%; +255 K) in 8 of decomposition, or 126 K (24%; +37 K) with graphite, against 86 K. Temperatures outside 50 to 650 °C count as those ends, and without graphite 9 of the 15 precursors didn't decompose below 650 °C. Most of the processes that grew the metal burn the ligands of Ru, Rh or Ir, and none confirms the model's growth from a chloride, or of a silicide or an aluminide. The model also missed our pass mark on published processes for Co, Cu, Ni, Pt, W and four nitrides, with no silicide or aluminide among them. They were listed beforehand, but the model was then changed after runs on closely related cycles, and a few weren't calculated. In rev-vdW-DF2 it grew the metal in 13 of 15 that did (7 if every adsorbate crowds every other, and 4 in RPBE), though two of those were only a Cu precursor's own decomposition. The count stayed at 13 until more of nitrogen's steps were added, which made it 14, but that came after these results had been seen, so the gain is no test. It grew the metal in just 2 of 12 more that had been set aside as poorer tests. It grew a conducting nitride in 2 of 10 that did, and only from 450 °C. Of 28 that gave an oxide, another nitride or nothing, it wrongly grew the conductor in 11 (4 with that crowding), and nothing in 14. With O₂ or O₃ as the only co-reactant, all 12 processes of Co, Cu, Ni and W really gave oxides, but it gave the metal in 7. It was off by a mean 122 K (23% of the absolute temperature; +89 K with its sign) in 11 lowest reported temperatures of growth, most of all on the nitrides, against 79 K for guessing their median. In 11 temperatures of decomposition, many only bounds and none on Cu or Ni, it was off by 264 K (51%; +264 K), or 135 K (26%; +84 K) with graphite, against 66 K. Those figures count as 650 °C the 2 that didn't grow below that, and the 7 that didn't decompose (1 with graphite)."], "members": [{"member": "NiSi(010)", "note": "Any metal from the precursor by itself grows at this compound face's rates, though it would soon cover the face, so such growth may be false. The precursor's carbon has no sink in the model's main runs, so any that stays shuts the face, and limits the growth by assumption. A lack of deposition by the precursor alone, or a window's upper end, is therefore no sign that it's stable. In the other limit, if its carbon can also become graphite with no barrier, which may be too easy, the precursor alone still stops up to 650 °C in rev-vdW-DF2. Other residues, or fragments that don't reach bare C, can still shut the face, so that is no sign of stability either. Near or below the simulated amounts of O*, DFT's layers rebuild the face or react, so their saturation is unsure, and a real face may go on reacting.", "rev-vdW-DF2": 0.0, "r²SCAN+rVV10": 0.0, "optB88-vdW": 0.0, "RPBE": 0.0}, {"member": "NiSi(111)", "note": "The precursor's carbon has no sink in the model's main runs, so any that stays shuts the face, and limits the growth by assumption. A lack of deposition by the precursor alone, or a window's upper end, is therefore no sign that it's stable. In the other limit, if its carbon can also become graphite with no barrier, which may be too easy, the precursor alone still stops up to 650 °C in rev-vdW-DF2. Other residues, or fragments that don't reach bare C, can still shut the face, so that is no sign of stability either. Near or below the simulated amounts of N* and O*, DFT's layers rebuild the face or react, so their saturation is unsure, and a real face may go on reacting.", "rev-vdW-DF2": 0.0, "r²SCAN+rVV10": 0.0, "optB88-vdW": 0.0, "RPBE": 0.0}, {"member": "NiSi₂(111)", "note": "Any metal from the precursor by itself grows at this compound face's rates, though it would soon cover the face, so such growth may be false. The precursor's carbon has no sink in the model's main runs, so any that stays shuts the face, and limits the growth by assumption. A lack of deposition by the precursor alone, or a window's upper end, is therefore no sign that it's stable. In the other limit, if its carbon can also become graphite with no barrier, which may be too easy, the precursor alone still stops up to 650 °C in rev-vdW-DF2. Other residues, or fragments that don't reach bare C, can still shut the face, so that is no sign of stability either. At 350 °C in r²SCAN+rVV10 the cycles don't settle, but swing, and their mean is given. Such swings need the model's uniform layer, and may not be real. Near or below the simulated amounts of N* and O*, DFT's layers rebuild the face or react, so their saturation is unsure, and a real face may go on reacting.", "rev-vdW-DF2": 0.0, "r²SCAN+rVV10": 0.0, "optB88-vdW": 0.0, "RPBE": 0.0}, {"member": "δ-Ni₂Si(100)", "note": "As the precursor lands, a ligand already lets go of much of its hold on the metal, so its binding includes that, and its first barriers aren't those of the whole molecule. Whether a search finds such a form is partly chance, and can make similar precursors' binding differ by over 2 eV. The precursor's carbon has no sink in the model's main runs, so any that stays shuts the face, and limits the growth by assumption. A lack of deposition by the precursor alone, or a window's upper end, is therefore no sign that it's stable. In the other limit, if its carbon can also become graphite with no barrier, which may be too easy, the precursor alone first goes on depositing at 475 °C in rev-vdW-DF2. Only bare C atoms and chains become graphite, so any other fragments can jam the face, and delay that by over 100 K. Near or below the simulated amounts of Si*, DFT's layers rebuild the face or react, so their saturation is unsure, and a real face may go on reacting.", "rev-vdW-DF2": 0.0, "r²SCAN+rVV10": 0.0, "optB88-vdW": 0.0, "RPBE": 0.0}], "agreement": {"margin": 25.0, "all methods but RPBE": {"on_each_member's_sign": {"agree": 0, "disagree": 0, "too_close_to_tell": 4}, "on_each_pair's_order": {"agree": 0, "disagree": 0, "too_close_to_tell": 6}}, "all methods": {"on_each_member's_sign": {"agree": 0, "disagree": 0, "too_close_to_tell": 4}, "on_each_pair's_order": {"agree": 0, "disagree": 0, "too_close_to_tell": 6}}, "r²SCAN+rVV10 against rev-vdW-DF2": {"on_each_member's_sign": {"agree": 0, "disagree": 0, "too_close_to_tell": 4}, "on_each_pair's_order": {"agree": 0, "disagree": 0, "too_close_to_tell": 6}, "mean_difference": 0.0, "mean_absolute_difference_as_percent_of_the_mean_size": null, "mean_absolute_difference_in_changes_between_members_as_percent_of_their_mean_size": null}, "optB88-vdW against rev-vdW-DF2": {"on_each_member's_sign": {"agree": 0, "disagree": 0, "too_close_to_tell": 4}, "on_each_pair's_order": {"agree": 0, "disagree": 0, "too_close_to_tell": 6}, "mean_difference": 0.0, "mean_absolute_difference_as_percent_of_the_mean_size": null, "mean_absolute_difference_in_changes_between_members_as_percent_of_their_mean_size": null}, "RPBE against rev-vdW-DF2": {"on_each_member's_sign": {"agree": 0, "disagree": 0, "too_close_to_tell": 4}, "on_each_pair's_order": {"agree": 0, "disagree": 0, "too_close_to_tell": 6}, "mean_difference": 0.0, "mean_absolute_difference_as_percent_of_the_mean_size": null, "mean_absolute_difference_in_changes_between_members_as_percent_of_their_mean_size": null}}}]}